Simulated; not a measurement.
{"series": "Adsorption of compounds of Al on Si₀.₅Ge₀.₅(100)-(2×1), with one H on each dimer atom", "what_changes": "the ligands", "about": "These values are gathered from the members' own records, and the series may have further members that aren't given here. A pair of members is compared in the methods that have both. The methods disagree on it if two put it in opposite orders, each by more than any stated margin, and it's otherwise too close to tell if one is within that margin. Signs are counted likewise. A percentage is null where the mean size is within the margin. Agreement between methods doesn't show that they're right.", "quantities": [{"quantity": "adsorption energy, in eV", "methods_and_checks": ["Plane-wave PAW DFT, with one adsorbate in a periodic slab's cell. A learned potential proposed the poses, r²SCAN+rVV10 relaxed the best, and the other functionals took its lowest structure, which they relaxed again on metals and left as it was elsewhere, so another form may be lower in them. Each value is for the lowest structure found in which the adsorbate stays whole, counted from the clean slab and the free adsorbate, and is negative for binding. A member that reacted in every start, or in effect in its lowest structure, is missing. Reactions weren't searched for and no barrier was calculated, so a member with no remark on a lower product may be only metastable too. Members can also differ in their cell, as each one's coverage shows, and unlike surfaces in their slab's thickness and in how fully they're ended."], "members": [{"member": "AlCl3", "note": "0.8 per nm²; Al bonded to the surface's H at 1.80 Å; counted from the monomer, though its vapour can be largely dimers; its class is unchecked against measurements", "r²SCAN+rVV10": -0.82, "rev-vdW-DF2": -0.77, "RPBE-D3": -0.78, "HSE06-D3": -0.99, "ωB97M-V": -0.85}, {"member": "AlMeCl2", "note": "0.8 per nm²; Al partly bonded to the surface's H at 1.83 Å; counted from the monomer, though its vapour can be largely dimers; its class is unchecked against measurements", "r²SCAN+rVV10": -0.75, "rev-vdW-DF2": -0.69, "RPBE-D3": -0.66, "HSE06-D3": -0.91, "ωB97M-V": -0.8}, {"member": "AlHMe2", "note": "0.8 per nm²; Al partly bonded to the surface's H at 2.19 Å; counted from the monomer, though its vapour can be largely dimers; its class is unchecked against measurements", "r²SCAN+rVV10": -0.71, "rev-vdW-DF2": -0.65, "RPBE-D3": -0.58, "HSE06-D3": -0.91, "ωB97M-V": -0.8}, {"member": "AlMe2Cl", "note": "0.8 per nm²; Al partly bonded to the surface's H at 1.90 Å; counted from the monomer, though its vapour can be largely dimers; its class is unchecked against measurements", "r²SCAN+rVV10": -0.65, "rev-vdW-DF2": -0.6, "RPBE-D3": -0.57, "HSE06-D3": -0.79, "ωB97M-V": -0.7}, {"member": "AlMe3", "note": "0.8 per nm²; Al partly bonded to the surface's H at 1.98 Å; counted from the monomer, though its vapour can be largely dimers; the search also met a lower product of a reaction, at -0.95 eV in r²SCAN+rVV10; its class is unchecked against measurements", "r²SCAN+rVV10": -0.55, "rev-vdW-DF2": -0.51, "RPBE-D3": -0.48, "HSE06-D3": -0.68, "ωB97M-V": -0.61}, {"member": "AlMe2(OiPr)", "note": "0.8 per nm²; Al partly bonded to the surface's H at 2.04 Å; counted from the monomer, though its vapour can be largely dimers; the search also met a lower product of a reaction, at -1.21 eV in r²SCAN+rVV10; its class is unchecked against measurements", "r²SCAN+rVV10": -0.6, "rev-vdW-DF2": -0.55, "RPBE-D3": -0.54, "HSE06-D3": -0.74, "ωB97M-V": -0.67}, {"member": "AlEt3", "note": "0.8 per nm²; Al partly bonded to the surface's H at 1.95 Å; counted from the monomer, though its vapour can be largely dimers; the search also met a lower product of a reaction, at -0.98 eV in r²SCAN+rVV10; its class is unchecked against measurements", "r²SCAN+rVV10": -0.73, "rev-vdW-DF2": -0.69, "RPBE-D3": -0.66, "HSE06-D3": -0.89, "ωB97M-V": -0.81}, {"member": "Al(NMe2)3", "note": "0.8 per nm²; no bond to the surface; counted from the monomer, though its vapour can be largely dimers; the search also met a lower product of a reaction, at -0.98 eV in r²SCAN+rVV10; its class is unchecked against measurements", "r²SCAN+rVV10": -0.65, "rev-vdW-DF2": -0.61, "RPBE-D3": -0.6, "HSE06-D3": -0.77, "ωB97M-V": -0.73}], "agreement": {"margin": 0.05, "all methods": {"on_each_member's_sign": {"agree": 8, "disagree": 0}, "on_each_pair's_order": {"agree": 15, "disagree": 0, "too_close_to_tell": 13}}, "rev-vdW-DF2 against r²SCAN+rVV10": {"on_each_member's_sign": {"agree": 8, "disagree": 0}, "on_each_pair's_order": {"agree": 19, "disagree": 0, "too_close_to_tell": 9}, "mean_difference": 0.0488, "mean_absolute_difference_as_percent_of_the_mean_size": 7.1, "mean_absolute_difference_in_changes_between_members_as_percent_of_their_mean_size": 9.2}, "RPBE-D3 against r²SCAN+rVV10": {"on_each_member's_sign": {"agree": 8, "disagree": 0}, "on_each_pair's_order": {"agree": 18, "disagree": 0, "too_close_to_tell": 10}, "mean_difference": 0.0737, "mean_absolute_difference_as_percent_of_the_mean_size": 10.8, "mean_absolute_difference_in_changes_between_members_as_percent_of_their_mean_size": 30.3}, "HSE06-D3 against r²SCAN+rVV10": {"on_each_member's_sign": {"agree": 8, "disagree": 0}, "on_each_pair's_order": {"agree": 21, "disagree": 0, "too_close_to_tell": 7}, "mean_difference": -0.153, "mean_absolute_difference_as_percent_of_the_mean_size": 22.3, "mean_absolute_difference_in_changes_between_members_as_percent_of_their_mean_size": 28.6}, "ωB97M-V against r²SCAN+rVV10": {"on_each_member's_sign": {"agree": 8, "disagree": 0}, "on_each_pair's_order": {"agree": 18, "disagree": 0, "too_close_to_tell": 10}, "mean_difference": -0.0638, "mean_absolute_difference_as_percent_of_the_mean_size": 9.3, "mean_absolute_difference_in_changes_between_members_as_percent_of_their_mean_size": 22.8}}}]}